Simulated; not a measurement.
{"formula": "MgAg2In2", "space_group": "P-3m1", "property": "Bader charges", "method": {"name": "r²SCAN, with Bader's analysis of the density", "program": "our DFT code", "known_error": "In our tests on over 100 crystals, our DFT code's and VASP's mean charges of an element differed by 0.01 e in the median, and by about 0.3 e at most, in perchlorates, where our DFT code's match a calculation with all the electrons."}, "notes": ["A Bader charge is not an oxidation state: in a salt it's usually smaller, and in an alloy it also counts how the atoms share the space.", "Our own script averages the atoms' charges, and gives any maximum of the density on a bond between two like atoms of a non-metal or metalloid to those atoms.", "Electrons between the atoms, as in an electride, count as an atom's unless the density has a maximum there."], "structure": {"cell": {"a": 4.705, "c": 5.553}, "sites": [["Mg", "1a", 0, 0, 0], ["Ag", "2d", "1/3", "2/3", 0.1397], ["In", "2d", "1/3", "2/3", 0.6392]], "relaxed_in": "r²SCAN", "starting_structure": "a guess, made by putting other elements into another crystal's structure, and relaxing or resizing it with learned potentials"}, "values": {"mean_charges_e": {"Mg": 1.54, "Ag": -0.9, "In": 0.12}, "mean_basin_volumes_Å3": {"Mg": 7.3, "Ag": 24.7, "In": 24.9}}, "ground_state": {"method": "r²SCAN", "program": "our DFT code", "energy_above_hull_meV_per_atom": 1, "magnetic_order": "none"}, "run_times": {"this_property": ["Our DFT code, r²SCAN single point with Bader charges (5 atoms, 972 k-points): 14 s on 4 vCPUs (AMD EPYC)."]}}